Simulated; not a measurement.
{"material": "P-3m1 AgScSe₂(10-12) on I-42d CuBSe₂(110)", "family": "junctions of semiconductors and insulators", "design": {"substrate": "CuBSe2", "film": "AgScSe2", "fit": 1}, "method": "One abrupt interface between two stoichiometric slabs in vacuum, at 0 K, with the film strained to the substrate. Indices are on the axes of each space group's standard setting. Each crystal was relaxed beforehand in r²SCAN+rVV10 in VASP. The learned potential PET-MAD ranked its faces and endings, and with D3 chose the arrangement, and but for magnetic metals and some other magnets set the film's thinning and inner displacements and each slab's far face, which DFT holds as they are. r²SCAN+rVV10 in our DFT code (PAW, 480 eV, dipole correction) relaxed up to 6 Å on each side of the interface, and the same atoms of each slab alone, for up to three pairs of endings. The values are those of the pair with the highest work of separation less the cost of its two cuts, which is the potential's less what the bare slabs gain in DFT. That pair's bare film is then compared, by its shape, with a table, made once beforehand, of the substrates that this library's calculations relaxed for the same cut of its face. Here the most like of them lies clearly above the lowest in a cell that tiles this one, of those with no more paired anions. So the film is also started from that lowest slab, strained to fit, and relaxed and run in the same way as the search's. It ends 0.11 J/m² lower, so the work of separation, the film's bare levels and the dipole are that film's. The field that carries the film's band edges to the interface in the joined cell is still fitted with the search's own film. Band edges are those of the unstrained bulk crystals in HSE06, plus any spin–orbit shift, lined up by the atoms' potentials in each slab's middle, and followed to the interface along any field there. The spin–orbit shifts of CuBSe₂ and AgScSe₂ are from r²SCAN in VASP.", "check_against_measurements": {"summary": "The valence offsets were compared with published measurements on 103 pairs, whatever face was measured, and the conduction offsets on 40, many of them derived from measured gaps. They were 0.91 and 0.93 eV off (root mean square). Half of the valence offsets were within 0.38 eV, but 19 missed by over 1 eV, and the worst by 3.9 eV. Sorted afterwards, those with a face that is said to be made neutral by a partly filled plane, or with a warning of a field, did no better than predicting no change, and those with a gap of over 6 eV were about 1.2 eV off. The work and the dipole are unchecked. About a fifth of the library was added after this comparison: most of its magnets, ordered alloys and semimetals, every crystal of over 24 atoms, and those with Pr, Nd or a noble gas.", "properties": {"valence offset": {"bar": "missed, with a mean error in a change of 0.92 eV, against a bar of 0.35 and 1.76 for predicting no change", "least_change_taken_as_resolved": "0.95 eV"}, "conduction offset": {"bar": "missed, with a mean error in a change of 0.70 eV, against a bar of 0.35 and 1.42 for predicting no change", "least_change_taken_as_resolved": "0.95 eV"}}}, "known_limit": "Our DFT code often warns that a k-mesh, which is shifted off Γ, lacks the crystal's symmetry. For 107 bulk crystals with that warning, the HSE06 gaps were within 0.1 eV of VASP's. Its effect on the slabs is untested.", "warnings": ["Nothing tests how far the two crystals would react in time, or whether this interface could be grown. Other faces, endings or oxygen contents can give very different values."], "caution": "Some of these results are doubtful; see the notes after them.", "substrate": {"formula": "CuBSe2", "space_group": "I-42d", "lattice_lengths_A": [5.273, 5.273, 9.643], "face": "(110)", "cells_in_the_ending": 1, "outer_planes_before_relaxing": "CuBSe, Se at 0.3 Å, CuBSe at 2.0 Å, Se at 2.2 Å", "on_the_relaxed_bare_face": "each element's outermost atom lies at a depth of 0.0 Å for Se, 0.9 Å for Cu and 1.1 Å for B", "hse06_gap_eV": 2.34, "r2scan_rvv10_gap_without_spin_orbit_coupling_eV": 1.66, "spin_orbit_coupling_included": true, "bare_ionisation_energy_eV": 5.45, "bare_electron_affinity_eV": 3.1}, "film": {"formula": "AgScSe2", "space_group": "P-3m1", "lattice_lengths_A": [3.885, 3.885, 6.591], "face": "(10-12)", "cells_in_the_ending": 1, "outer_planes_before_relaxing": "Se, AgSc at 0.3 Å, Se at 0.6 Å, Se at 2.4 Å", "on_the_relaxed_bare_face": "each element's outermost atom lies at a depth of 0.0 Å for Se, 0.6 Å for Sc and 1.1 Å for Ag", "note": "The lattice lengths are the unstrained crystal's, and the bare levels the strained film's.", "hse06_gap_eV": 1.35, "r2scan_rvv10_gap_without_spin_orbit_coupling_eV": 0.91, "spin_orbit_coupling_included": true, "bare_ionisation_energy_eV": 5.37, "bare_electron_affinity_eV": 4.02}, "fit": "2 cells of AgScSe₂(10-12) on 2 of CuBSe₂(110), with [1-210] along [1-10], in 71.9 Å² and 160 atoms; the film is strained by +2.4% and −4.0% in the plane and +0.5% along its normal", "values": {"valence_offset_eV": 0.14, "conduction_offset_eV": -0.85, "work_of_separation_J_per_m2": 0.57, "shortest_distance_across_A": 2.12, "interface_dipole_eV": 0.06, "alignment": "between types I and II, as the two valence edges are nearly level"}, "standard_errors": {}, "definitions": {"valence_offset_eV": "The film's valence edge less the substrate's.", "conduction_offset_eV": "The film's conduction edge less the substrate's.", "work_of_separation_J_per_m2": "The energy to part the interface into two relaxed slabs, with the film still strained.", "shortest_distance_across_A": "The shortest distance between an atom of the substrate and one of the film.", "interface_dipole_eV": "How far joining raises the film's levels against the substrate's, from where a common vacuum level puts them."}, "search": ["the learned potential PET-MAD, with D3's dispersion, relaxed 32 placings, and has a work of separation of 0.75 J/m² for this one, against its own bare slabs", "CuBSe₂ ends, before relaxing and in one cell of its face, in CuBSe, Se at 0.3 Å, CuBSe at 2.0 Å, Se at 2.2 Å", "AgScSe₂ ends, before relaxing and in one cell of its face, in Se, AgSc at 0.3 Å, Se at 0.6 Å, Se at 2.4 Å"], "other_endings": [], "bonding": "shortest distance across 2.12 Å (Se–B, the film's atom first); contacts within 1.17 times their covalent radii and 0.7 Å of both atoms' shortest: Se–B 1.4 per nm² at 2.12 Å, Se–Cu 2.8 per nm² at 2.43–2.46 Å, Sc–Se 2.8 per nm² at 2.64–2.78 Å, Ag–Se 4.2 per nm² at 2.75–3.03 Å, Ag–Cu 1.4 per nm² at 2.75 Å", "structure": {"cell_A": [[4.562, 5.899, 0.0], [-7.628, 5.899, 0.0], [0.0, 0.0, 56.0]], "symbols": "Se Cu B Se Se Cu B Se Se Cu B Se Se Cu B Se Se Cu B Se Se Cu B Se Se Cu B Se Se Cu B Se Se Cu B Se Se Cu B Se Se Cu B Se Se Cu B Se Se Cu B Se Se Cu B Se Se Cu B Se Se Cu B Se Se Cu B Se Se Cu B Se Se Cu B Se Se Cu B Se Se Ag Sc Se Se Ag Sc Se Se Ag Sc Se Se Ag Sc Se Se Ag Sc Se Se Ag Sc Se Se Ag Sc Se Se Ag Sc Se Se Ag Sc Se Se Ag Sc Se Se Ag Sc Se Se Ag Sc Se Se Ag Sc Se Se Ag Sc Se Se Ag Sc Se Se Ag Sc Se Se Ag Sc Se Se Ag Sc Se Se Ag Sc Se Se Ag Sc Se", "substrate_atoms": 80, "positions_from_the_learned_potential_A": [[-2.4, 6.85, 7.43], [-4.2, 5.71, 8.36], [-2.07, 8.46, 8.43], [1.32, 3.39, 8.09], [-3.29, 9.52, 9.63], [-1.66, 6.12, 9.6], [-5.27, 8.84, 9.81], [-5.45, 6.77, 10.02], [1.47, 3.82, 11.51], [-2.26, 8.86, 11.69], [-4.59, 5.89, 11.69], [-2.6, 6.51, 11.82], [-5.64, 6.5, 13.37], [2.28, 2.95, 13.54], [-1.53, 5.9, 13.54], [-3.15, 9.72, 13.71], [-2.38, 6.77, 15.23], [-4.58, 5.9, 15.4], [-2.3, 8.85, 15.4], [1.22, 3.55, 15.58], [-3.36, 9.45, 17.1], [-1.53, 5.9, 17.27], [2.28, 2.95, 17.27], [-5.43, 6.77, 17.44], [1.43, 3.82, 18.96], [-2.3, 8.85, 19.13], [-4.58, 5.9, 19.13], [-2.59, 6.5, 19.3], [-5.65, 6.5, 20.8], [2.26, 2.95, 21.01], [-1.54, 5.9, 21.01], [-3.17, 9.7, 21.17], [-2.4, 6.77, 22.71], [-4.63, 6.05, 22.88], [-2.38, 8.84, 22.89], [1.23, 3.52, 23.07], [-3.36, 9.38, 24.67], [-7.46, 5.82, 24.83], [2.2, 2.86, 24.81], [-5.28, 6.75, 25.02], [-0.87, 0.95, 7.43], [1.89, 5.71, 8.36], [-0.53, 2.56, 8.43], [-0.21, 9.29, 8.09], [-1.76, 3.62, 9.63], [-0.13, 0.22, 9.6], [-3.74, 2.94, 9.81], [0.65, 6.77, 10.02], [-4.63, 3.82, 11.51], [-0.73, 2.96, 11.69], [1.51, 5.89, 11.69], [3.5, 6.51, 11.82], [0.46, 6.5, 13.37], [-3.81, 2.95, 13.54], [-0.0, 0.0, 13.54], [-1.61, 3.82, 13.71], [-0.85, 0.87, 15.23], [1.51, 5.9, 15.4], [-0.77, 2.95, 15.4], [-0.31, 9.45, 15.58], [-1.83, 3.55, 17.1], [-0.0, 0.0, 17.27], [-3.81, 2.95, 17.27], [0.67, 6.77, 17.44], [-4.66, 3.82, 18.96], [-0.77, 2.95, 19.13], [1.51, 5.9, 19.13], [3.5, 6.5, 19.3], [0.44, 6.52, 20.8], [-3.83, 2.97, 21.04], [-3.07, 11.78, 21.0], [-1.61, 3.81, 21.15], [-0.77, 0.82, 22.73], [1.64, 5.79, 22.66], [-0.72, 2.91, 22.81], [-0.43, 9.59, 23.03], [-1.91, 3.49, 24.42], [-1.6, 5.86, 24.83], [0.82, 8.56, 24.12], [0.62, 6.71, 24.56], [-0.47, 2.72, 48.57], [-3.21, 4.83, 47.75], [-0.19, 0.15, 48.1], [-5.17, 6.36, 48.27], [1.02, 8.63, 46.17], [-5.89, 4.57, 46.04], [-0.89, 3.04, 45.96], [4.04, 6.3, 45.52], [-4.37, 5.75, 43.85], [0.95, 1.62, 43.54], [0.56, 9.0, 43.54], [-1.36, 3.4, 43.22], [-5.18, 8.73, 41.49], [-2.14, 1.65, 41.17], [-4.81, 6.08, 41.17], [0.11, 9.33, 40.86], [-0.64, 2.86, 39.12], [-2.94, 4.63, 38.81], [4.29, 6.11, 38.81], [-5.26, 6.41, 38.49], [-1.44, 5.84, 36.76], [-6.03, 4.66, 36.44], [-1.08, 3.19, 36.44], [3.85, 6.44, 36.13], [-4.53, 5.87, 34.39], [0.79, 1.75, 34.08], [0.4, 9.12, 34.08], [-1.52, 3.52, 33.76], [-5.33, 8.85, 32.02], [-2.3, 1.78, 31.71], [-4.97, 6.2, 31.71], [-4.6, 3.56, 31.43], [-0.75, 2.99, 29.69], [-3.1, 4.71, 29.38], [-0.42, 0.34, 29.34], [-5.41, 6.53, 29.05], [-1.61, 5.97, 27.3], [-1.55, 10.59, 26.95], [-1.31, 3.34, 27.11], [-0.96, 0.76, 26.78], [1.81, 5.67, 48.57], [-0.93, 7.78, 47.75], [2.09, 3.09, 48.1], [-2.89, 9.3, 48.27], [-1.26, 5.68, 46.17], [-3.61, 7.52, 46.04], [1.39, 5.99, 45.96], [1.76, 3.35, 45.52], [-2.09, 8.7, 43.85], [3.23, 4.57, 43.54], [-1.72, 6.05, 43.54], [0.92, 6.35, 43.22], [-7.46, 5.78, 41.49], [0.14, 4.6, 41.17], [-2.53, 9.03, 41.17], [-2.17, 6.38, 40.86], [1.65, 5.81, 39.12], [-0.66, 7.58, 38.81], [2.01, 3.16, 38.81], [-2.97, 9.36, 38.49], [-3.72, 2.89, 36.76], [-3.75, 7.61, 36.44], [1.2, 6.14, 36.44], [1.57, 3.49, 36.13], [-2.25, 8.82, 34.39], [3.07, 4.7, 34.08], [-1.88, 6.17, 34.08], [0.76, 6.47, 33.76], [-7.62, 5.9, 32.02], [-0.01, 4.73, 31.71], [-2.69, 9.15, 31.71], [-2.31, 6.51, 31.39], [1.49, 5.89, 29.71], [-0.76, 7.74, 29.37], [1.91, 3.24, 29.33], [-3.11, 9.49, 29.0], [-3.97, 3.12, 27.31], [-3.67, 7.56, 27.1], [1.02, 6.38, 27.14], [1.35, 3.72, 26.54]], "relaxed_positions_A": [[-2.4, 6.85, 7.43], [-4.2, 5.71, 8.36], [-2.07, 8.46, 8.43], [1.32, 3.39, 8.09], [-3.29, 9.52, 9.63], [-1.66, 6.12, 9.6], [-5.27, 8.84, 9.81], [-5.45, 6.77, 10.02], [1.47, 3.82, 11.51], [-2.26, 8.86, 11.69], [-4.59, 5.89, 11.69], [-2.6, 6.51, 11.82], [-5.64, 6.5, 13.37], [2.28, 2.95, 13.54], [-1.53, 5.9, 13.54], [-3.15, 9.72, 13.71], [-2.38, 6.77, 15.23], [-4.58, 5.9, 15.4], [-2.3, 8.85, 15.4], [1.22, 3.55, 15.58], [-3.36, 9.45, 17.1], [-1.53, 5.9, 17.27], [2.28, 2.95, 17.27], [-5.43, 6.77, 17.44], [1.43, 3.82, 18.96], [-2.3, 8.85, 19.13], [-4.58, 5.9, 19.13], [-2.59, 6.5, 19.3], [-5.65, 6.5, 20.81], [2.26, 2.95, 21.01], [-1.54, 5.9, 21.01], [-3.18, 9.71, 21.17], [-2.4, 6.77, 22.72], [-4.62, 6.02, 22.87], [-2.37, 8.84, 22.88], [1.24, 3.52, 23.07], [-3.35, 9.37, 24.66], [-7.45, 5.81, 24.81], [2.21, 2.84, 24.8], [-5.27, 6.74, 25.01], [-0.87, 0.95, 7.43], [1.89, 5.71, 8.36], [-0.53, 2.56, 8.43], [-0.21, 9.29, 8.09], [-1.76, 3.62, 9.63], [-0.13, 0.22, 9.6], [-3.74, 2.94, 9.81], [0.65, 6.77, 10.02], [-4.63, 3.82, 11.51], [-0.73, 2.96, 11.69], [1.51, 5.89, 11.69], [3.5, 6.51, 11.82], [0.46, 6.5, 13.37], [-3.81, 2.95, 13.54], [0.0, 0.0, 13.54], [-1.61, 3.82, 13.71], [-0.85, 0.87, 15.23], [1.51, 5.9, 15.4], [-0.77, 2.95, 15.4], [-0.31, 9.45, 15.58], [-1.83, 3.55, 17.1], [0.0, 0.0, 17.27], [-3.81, 2.95, 17.27], [0.67, 6.77, 17.44], [-4.66, 3.82, 18.96], [-0.77, 2.95, 19.13], [1.51, 5.9, 19.13], [3.5, 6.5, 19.3], [0.45, 6.52, 20.81], [-3.81, 2.97, 21.02], [-3.06, 11.78, 20.99], [-1.6, 3.81, 21.15], [-0.77, 0.83, 22.72], [1.63, 5.79, 22.69], [-0.72, 2.92, 22.82], [-0.41, 9.57, 22.99], [-1.92, 3.49, 24.43], [-1.61, 5.85, 24.88], [0.83, 8.54, 24.1], [0.61, 6.71, 24.59], [-0.47, 2.72, 48.59], [-3.21, 4.83, 47.77], [-0.19, 0.14, 48.12], [-5.17, 6.35, 48.29], [1.02, 8.63, 46.19], [-5.89, 4.56, 46.06], [-0.89, 3.04, 45.98], [4.04, 6.3, 45.54], [-4.37, 5.74, 43.87], [0.95, 1.62, 43.56], [0.56, 8.99, 43.56], [-1.36, 3.39, 43.24], [-5.18, 8.72, 41.51], [-2.14, 1.65, 41.19], [-4.81, 6.07, 41.19], [0.11, 9.32, 40.88], [-0.63, 2.86, 39.14], [-2.94, 4.63, 38.83], [4.29, 6.11, 38.83], [-5.25, 6.4, 38.51], [-1.44, 5.84, 36.78], [-6.03, 4.66, 36.46], [-1.08, 3.19, 36.46], [3.85, 6.44, 36.15], [-4.53, 5.87, 34.41], [0.79, 1.74, 34.1], [0.4, 9.12, 34.1], [-1.52, 3.52, 33.78], [-5.33, 8.85, 32.04], [-2.29, 1.77, 31.73], [-4.97, 6.2, 31.73], [-4.59, 3.55, 31.45], [-0.75, 2.98, 29.71], [-3.11, 4.72, 29.39], [-0.42, 0.33, 29.36], [-5.4, 6.52, 29.06], [-1.61, 5.96, 27.34], [-1.52, 10.58, 26.91], [-1.31, 3.32, 27.13], [-0.94, 0.74, 26.8], [1.81, 5.67, 48.59], [-0.93, 7.78, 47.77], [2.09, 3.09, 48.12], [-2.89, 9.3, 48.29], [-1.26, 5.68, 46.19], [-3.61, 7.51, 46.06], [1.39, 5.99, 45.98], [1.76, 3.35, 45.54], [-2.09, 8.69, 43.87], [3.23, 4.57, 43.56], [-1.72, 6.04, 43.56], [0.92, 6.34, 43.24], [-7.46, 5.77, 41.51], [0.14, 4.6, 41.19], [-2.53, 9.02, 41.19], [-2.17, 6.37, 40.88], [1.65, 5.8, 39.14], [-0.66, 7.58, 38.83], [2.01, 3.16, 38.83], [-2.97, 9.35, 38.51], [-3.72, 2.89, 36.78], [-3.75, 7.61, 36.46], [1.2, 6.14, 36.46], [1.57, 3.49, 36.15], [-2.25, 8.82, 34.41], [3.07, 4.69, 34.1], [-1.88, 6.17, 34.1], [0.76, 6.47, 33.78], [-7.62, 5.9, 32.04], [-0.01, 4.72, 31.73], [-2.69, 9.15, 31.73], [-2.31, 6.5, 31.41], [1.5, 5.88, 29.74], [-0.77, 7.74, 29.4], [1.91, 3.23, 29.36], [-3.1, 9.48, 29.01], [-3.96, 3.1, 27.35], [-3.65, 7.57, 27.08], [1.03, 6.37, 27.17], [1.36, 3.71, 26.54]], "largest_force_eV_per_A": 0.034}, "notes_on_the_results": {"warnings": ["Alone, the slab of AgScSe₂ has rearranged, moving an atom of Ag by 2.6 Å. Its bare levels are that slab's, and the work is measured against it.", "The joined cell is the search's own, and wasn't started again from the lower bare film, so it may not be the lowest. A lower one would have a higher work, and could have another line-up and dipole.", "The comparison with measurements had each search's own bare slabs and joined cell, so it doesn't test a work that is found this way."]}, "run_times": ["structure search with the learned potential PET-MAD and D3 (160 atoms): 268 s on 16 vCPUs (AMD EPYC).", "r²SCAN+rVV10 potentials and edges of a bulk crystal in our DFT code, 2 runs (4 to 8 atoms): 3 to 9 s each on 16 vCPUs (AMD EPYC).", "HSE06 band edges of a bulk crystal in our DFT code, 2 runs (4 to 8 atoms): 14 to 15 s each on 16 vCPUs (AMD EPYC).", "r²SCAN+rVV10 relaxation of a slab in our DFT code, 3 runs (80 to 160 atoms): 55 to 270 s each on 16 vCPUs (AMD EPYC).", "r²SCAN+rVV10 single point of a slab in our DFT code, 3 runs (80 to 160 atoms): 53 to 359 s each on 16 vCPUs (AMD EPYC).", "r²SCAN+rVV10 relaxation of the film that starts from the table's slab in our DFT code (80 atoms): 107 s on 16 vCPUs (Intel Xeon).", "r²SCAN+rVV10 single point of the film that starts from the table's slab in our DFT code (80 atoms): 113 s on 16 vCPUs (Intel Xeon).", "HSE06 band edges of CuBSe₂, at listed points and over the zone, in our DFT code (8 atoms): 20 s on 16 vCPUs (Intel Xeon).", "HSE06 band edges of AgScSe₂, at listed points and over the zone, in our DFT code (4 atoms): 13 s on 16 vCPUs (Intel Xeon)."]}